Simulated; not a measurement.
{"reaction": "Mo(CH2CHCHCH2)2 + NH3 → MoH(CH2CHCHCH2)2(NH2)", "what": "Oxidative addition in the gas: the metal inserts into the N–H bond of NH3.", "abbreviations": {"CH2CHCHCH2": "butadiene"}, "about": "One reaction of two uncharged molecules in the gas. The first is a precursor for atomic layer or chemical vapour deposition, a fragment of one or the product of its earlier exchanges, and the other a co-reactant, etchant, by-product or radical that it may meet. Such reactions run where doses overlap, and are only analogues of those on a surface. The reaction was listed by rule, so the same pair may react faster in another way, and its molecules may never have been made. Each is taken as a monomer, though some, such as BH3 and many of Al's, dimerise. Formulas show which atoms are joined, and no multiple bonds.", "method": {"program": "PySCF 2.15.1, in Gaussian basis sets with density fitting. Elements beyond Kr have scalar-relativistic core potentials, and lighter ones no relativity.", "search": "The learned potential OrbMol-v2 searched each molecule's shapes, conformers and spins. It sought the path from random guesses with the bonds half made, and by drawing the free molecules together, and followed each saddle down on both sides. Isomers of one complex are taken to interconvert freely.", "structures": "The lowest few forms of each molecule and the lowest path's saddles were relaxed in ωB97X-D3(BJ), in def2-TZVP with def2-SVP on C and H. So were that path's intermediates, and the reactants' complex and the deepest one where the potential binds them by over 34 kJ/mol, in one whole spin. That functional also gave the harmonic vibrations (by finite differences), the dipoles, the Mayer bond orders and the Hirshfeld charges, whose free atoms are spherical, spin-restricted Hartree–Fock ones.", "energies": "Single points on those structures in def2-TZVPD, with no counterpoise correction. ωB97M-V is the main method, and each molecule has the spin that is lowest in it. Open shells are unrestricted, and so is a singlet saddle, pair's complex or molecule with a partly filled d shell, where ωB97X-D3(BJ) finds that lower. Those states were tested for stability only in that functional, from which the others start. The d⁰ molecules of Cr, Ru and Os were tested too, unless a doubt says otherwise, but are taken as open shells only where all four functionals prefer that by 8 kJ/mol or more, since exact exchange favours it. Other singlet molecules are restricted and untested. r²SCAN has no exact exchange, and usually puts barriers too low. Spin–orbit coupling is left out, but for the levels of free O, OH and halogen atoms, which are from separate first-order PBE0 runs in our DFT code.", "thermal_terms": "Ideal gases at 1 bar, of rigid rotors with unscaled harmonic vibrations, each in one conformer. The entropy of modes under about 100 cm⁻¹ is damped by Grimme's formula. All the methods share these terms.", "rates": "Transition-state theory from the free reactants over each saddle, with Eckart's tunnelling. That is in series with their meeting, as hard spheres 5 Å across, and with the products' parting, by detailed balance with such a meeting (or for a single product, with its falling apart at kT/h). They're forward rates, in the limit of high pressure, with any complex in a steady state. An error of 10 kJ/mol changes one eightfold at 300 °C. The shared entropies' error can be tenfold too, and isn't in the spread."}, "known_errors": ["Against measurements on small molecules, ωB97M-V missed three of our five marks. Its reaction enthalpies are off by 7 kJ/mol on average (8%) in 27 cases with no transition metal, which passed, and by 20 (24%) in 14 with one, which missed. Its 16 rates of abstraction are off threefold on average, which passed. Its 12 other rates are off twentyfold, and their changes between like cases by 106%, which missed. The worst are its only two of transition metals: Ti(NMe2)4 with NH3 is ten million times too slow, for no known reason, and Fe(CO)4 with H2, which changes spin, 20,000 times too fast. Its 20 activation energies are off by 7 kJ/mol (42%), which missed. In that order CCSD(T), which lacks that Ti case, is off by 6%, 16%, elevenfold, eightfold and 21%. Four more cases have no calculated rate. Nearly all the rates are of silanes and germanes, and none is of Mo, W, Ru, Rh or Ir, nor of an exchange between centres, a silylation, an addition to an oxo or a transfer of O.", "In 47 random cases with a rate, most of them small, a separate search from other random starts gave one over ten times higher in 1 (2%), by 300,000 times, and over ten times lower in 2.", "DFT refines only the potential's lowest saddle for a stage, unless that fails. "], "molecules": {"Mo(CH2CHCHCH2)2": {"spin": "triplet", "other_spins_over_it_kJ_mol": {"singlet": {"ωB97M-V": 16.9, "PW6B95-D3(BJ)": 13.1, "PBE0-D3(BJ)": 21.9, "r²SCAN-D4": 23.2}}, "charges_e": ["Mo +0.45"], "dipole_D": 1.31, "symmetry_number": 2}, "NH3": {"spin": "singlet", "reacting_bonds": ["N–H 1.01 Å, order 1.00"], "charges_e": ["N -0.33"], "dipole_D": 1.7, "symmetry_number": 3}, "MoH(CH2CHCHCH2)2(NH2)": {"spin": "singlet", "reacting_bonds": ["Mo–N 1.97 Å, order 1.13", "Mo–H 1.68 Å, order 0.86"], "charges_e": ["Mo +0.54"], "dipole_D": 0.4, "symmetry_number": 1}}, "the_parted_bond_in_the_product": "N–H 2.85 Å, order 0.00", "reaction_enthalpy_at_298_K_kJ_mol": {"ωB97M-V": -92.6, "PW6B95-D3(BJ)": -96.5, "PBE0-D3(BJ)": -88.3, "r²SCAN-D4": -105.5, "range": "17.2 kJ/mol, 18% of their mean size", "signs": "agree"}, "of_which_zero_point_kJ_mol": 12.5, "reaction_entropy_at_298_K_J_mol_K": -178.1, "ωB97M-V_reaction_free_energy_at_1_bar_kJ_mol": {"100 °C": -26.2, "200 °C": -8.5, "300 °C": 9.1, "400 °C": 26.4}, "paths": [{"whole_spin": "singlet", "tries": 208, "path": "The lowest found. A lower one may exist.", "stages": [{"saddle_between": "the reactants' complex and the product, by descents on the potential, whose saddle is like this one", "imaginary_mode_cm-1": "1283i", "enthalpy_over_the_free_reactants_at_298_K_kJ_mol": {"ωB97M-V": 18.5, "PW6B95-D3(BJ)": 8.7, "PBE0-D3(BJ)": 13.0, "r²SCAN-D4": 3.3, "range": "15.2 kJ/mol, 140% of their mean size", "signs": "agree"}, "of_which_zero_point_kJ_mol": 7.3, "entropy_at_298_K_J_mol_K": -181.1, "parting": ["N–H 1.48 Å, order 0.37"], "forming": ["Mo–N 2.06 Å, order 0.69", "Mo–H 1.70 Å, order 0.51"], "charge_on_the_first_reactants_atoms_e": 0.03, "structure_Å": "Mo 0.00 0.00 0.00; C -1.21 -1.64 0.88; H -1.49 -2.36 0.09; H -2.03 -1.41 1.57; C 0.11 -1.71 1.44; H 0.28 -1.54 2.51; C 1.22 -1.79 0.57; H 2.23 -1.67 0.96; C 0.93 -1.86 -0.83; H 1.78 -1.74 -1.51; H 0.16 -2.55 -1.19; C -0.69 2.13 -0.08; H 0.18 2.80 -0.15; H -1.50 2.40 -0.78; C -1.07 1.61 1.19; H -2.11 1.51 1.52; C -0.02 1.11 1.97; H -0.24 0.61 2.92; C 1.31 1.14 1.41; H 1.66 2.07 0.94; H 2.09 0.62 1.98; N -0.80 0.02 -1.90; H -0.80 -0.80 -2.49; H -1.57 -0.11 -0.64; H -1.40 0.73 -2.29"}]}, {"whole_spin": "triplet", "tries": 232, "path": "The lowest found. A lower one may exist.", "stages": [{"saddle_between": "the reactants' complex and the product, by descents on the potential, whose saddle is like this one", "imaginary_mode_cm-1": "853i", "enthalpy_over_the_free_reactants_at_298_K_kJ_mol": {"ωB97M-V": 74.5, "PW6B95-D3(BJ)": 72.2, "PBE0-D3(BJ)": 68.5, "r²SCAN-D4": 54.8, "range": "19.7 kJ/mol, 29% of their mean size", "signs": "agree"}, "of_which_zero_point_kJ_mol": -4.6, "entropy_at_298_K_J_mol_K": -150.8, "parting": ["N–H 1.62 Å, order 0.31"], "forming": ["Mo–N 2.12 Å, order 0.55", "Mo–H 1.75 Å, order 0.56"], "charge_on_the_first_reactants_atoms_e": 0.02, "spin_on_them": 1.39, "structure_Å": "Mo 0.00 0.00 0.00; C 1.62 -1.52 0.50; H 1.65 -1.59 1.59; H 2.60 -1.45 0.02; C 0.59 -2.20 -0.21; H 0.77 -2.61 -1.21; C -0.74 -2.12 0.26; H -1.55 -2.50 -0.37; C -1.00 -1.36 1.45; H -2.05 -1.19 1.70; H -0.36 -1.52 2.32; C -1.18 1.89 0.37; H -0.80 2.65 -0.32; H -2.27 1.88 0.47; C -0.44 1.59 1.56; H -0.94 1.34 2.49; C 0.96 1.42 1.47; H 1.50 1.04 2.34; C 1.59 1.56 0.19; H 1.30 2.40 -0.45; H 2.64 1.28 0.12; N -0.09 0.12 -2.11; H -0.14 -0.68 -2.74; H -1.36 -0.03 -1.11; H -0.47 0.93 -2.59"}], "lowest_complexes_found": [{"what": "the reactants' complex", "enthalpy_over_the_free_reactants_at_298_K_kJ_mol": {"ωB97M-V": -88.5, "PW6B95-D3(BJ)": -74.2, "PBE0-D3(BJ)": -79.4, "r²SCAN-D4": -76.1, "range": "14.3 kJ/mol, 18% of their mean size", "signs": "agree"}, "entropy_at_298_K_J_mol_K": -137.2, "parting": ["N–H 1.01 Å, order 0.96"], "forming": ["Mo–N 2.25 Å, order 0.38", "Mo–H 2.76 Å, order 0.00"], "charge_on_the_first_reactants_atoms_e": -0.24, "spin_on_them": 1.95}]}], "rates": {"whole_spin": "singlet", "°C": [100, 200, 300, 400], "log10_rate_constant_cm3_per_molecule_and_s": {"ωB97M-V": [-18.0, -17.4, -17.0, -16.6], "PW6B95-D3(BJ)": [-16.7, -16.3, -16.1, -15.9], "PBE0-D3(BJ)": [-17.2, -16.8, -16.5, -16.2], "r²SCAN-D4": [-15.9, -15.8, -15.6, -15.5], "range": [2.1, 1.6, 1.4, 1.1]}, "ωB97M-V_log10_chance_per_collision": [-8.7, -8.2, -7.8, -7.5], "ωB97M-V_limited_at_300_°C_by": "a saddle", "ωB97M-V_tunnelling_factor_at_the_highest_saddle": [2.9, 1.9, 1.6, 1.4]}, "doubts": ["A single product has to lose its energy in collisions, so at a reactor's low pressure the rate can be far lower, or the product may fall apart in another way.", "Some of these results are doubtful; see the notes after them."], "notes_on_the_results": {"doubts": ["The rate is the singlet path's, which the reactants in their lowest spins can reach only by a change of spin. That crossing wasn't calculated, and can make it far slower.", "The triplet path, which the reactants enter with no crossing, gives a log10 rate constant of -20.6 at 300 °C in ωB97M-V, which is what would remain if they never crossed on the way in."]}, "run_times": ["search over shapes, conformers and spins, with the learned potential OrbMol-v2, 2 runs (4 to 21 atoms): 12 to 159 s each on 4 vCPUs (AMD EPYC, Intel Xeon).", "ωB97X-D3(BJ) relaxations and vibrations, and single points in four functionals, in PySCF (21 atoms): 2,442 s on 16 vCPUs (AMD EPYC).", "ωB97X-D3(BJ) relaxations and vibrations, and single points in four functionals, in PySCF (4 atoms): 16 s on 4 vCPUs (AMD EPYC).", "search over shapes, conformers and spins, with the learned potential OrbMol-v2 (25 atoms): 187 s on 16 vCPUs (AMD EPYC).", "ωB97X-D3(BJ) relaxations and vibrations, and single points in four functionals, in PySCF (25 atoms): 5,316 s on 8 vCPUs (AMD EPYC).", "search for a reaction's path, with the learned potential OrbMol-v2, 4 runs (25 atoms): 1,149 to 1,638 s each on 16 vCPUs (AMD EPYC).", "ωB97X-D3(BJ) saddle search and vibrations, and single points in four functionals, in PySCF, 2 runs (25 atoms): 2,760 to 4,239 s each on 8 vCPUs (AMD EPYC).", "ωB97X-D3(BJ) relaxation of a complex, its vibrations, and single points in four functionals, in PySCF (25 atoms): 5,345 s on 8 vCPUs (AMD EPYC)."]}